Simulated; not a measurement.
{"reaction": "In(CH3)3 + Si2H6 → In(SiH3)(CH3)2 + SiH3CH3", "what": "Silylation in the gas: CH3 on In changes places with SiH3 on the Si of Si2H6.", "about": "One reaction of two uncharged molecules in the gas. The first is a precursor for atomic layer or chemical vapour deposition, a fragment of one or the product of its earlier exchanges, and the other a co-reactant, etchant, by-product or radical that it may meet. Such reactions run where doses overlap, and are only analogues of those on a surface. The reaction was listed by rule, so the same pair may react faster in another way, and its molecules may never have been made. Each is taken as a monomer, though some, such as BH3 and many of Al's, dimerise. Formulas show which atoms are joined, and no multiple bonds.", "method": {"program": "PySCF 2.15.1, in Gaussian basis sets with density fitting. Elements beyond Kr have scalar-relativistic core potentials, and lighter ones no relativity.", "search": "The learned potential OrbMol-v2 searched each molecule's shapes, conformers and spins. It sought the path from random guesses with the bonds half made, and by drawing the free molecules together, and followed each saddle down on both sides. Isomers of one complex are taken to interconvert freely.", "structures": "The lowest few forms of each molecule and the lowest path's saddles were relaxed in ωB97X-D3(BJ), in def2-TZVP with def2-SVP on C and H. So were that path's intermediates, and the reactants' complex and the deepest one where the potential binds them by over 34 kJ/mol, in one whole spin. That functional also gave the harmonic vibrations (by finite differences), the dipoles, the Mayer bond orders and the Hirshfeld charges, whose free atoms are spherical, spin-restricted Hartree–Fock ones.", "energies": "Single points on those structures in def2-TZVPD, with no counterpoise correction. ωB97M-V is the main method, and each molecule has the spin that is lowest in it. Open shells are unrestricted, and so is a singlet saddle, pair's complex or molecule with a partly filled d shell, where ωB97X-D3(BJ) finds that lower. Those states were tested for stability only in that functional, from which the others start. The d⁰ molecules of Cr, Ru and Os were tested too, unless a doubt says otherwise, but are taken as open shells only where all four functionals prefer that by 8 kJ/mol or more, since exact exchange favours it. Other singlet molecules are restricted and untested. r²SCAN has no exact exchange, and usually puts barriers too low. Spin–orbit coupling is left out, but for the levels of free O, OH and halogen atoms, which are from separate first-order PBE0 runs in our DFT code.", "CCSD(T)": "On restricted Hartree–Fock orbitals with a frozen core, in def2-TZVPP, plus MP2's change on going to def2-QZVPP. It isn't extrapolated to a complete basis. Transition metals' outer s and p shells, and the d shells of Ga to Br and In to I, are correlated in these valence bases with no counterpoise correction, which overbinds their saddles and complexes (by up to 26 kJ/mol, or 39%, in a few tests in MP2).", "thermal_terms": "Ideal gases at 1 bar, of rigid rotors with unscaled harmonic vibrations, each in one conformer. The entropy of modes under about 100 cm⁻¹ is damped by Grimme's formula. All the methods share these terms."}, "known_errors": ["Against measurements on small molecules, ωB97M-V missed three of our five marks. Its reaction enthalpies are off by 7 kJ/mol on average (8%) in 27 cases with no transition metal, which passed, and by 20 (24%) in 14 with one, which missed. Its 16 rates of abstraction are off threefold on average, which passed. Its 12 other rates are off twentyfold, and their changes between like cases by 106%, which missed. The worst are its only two of transition metals: Ti(NMe2)4 with NH3 is ten million times too slow, for no known reason, and Fe(CO)4 with H2, which changes spin, 20,000 times too fast. Its 20 activation energies are off by 7 kJ/mol (42%), which missed. In that order CCSD(T), which lacks that Ti case, is off by 6%, 16%, elevenfold, eightfold and 21%. Four more cases have no calculated rate. Nearly all the rates are of silanes and germanes, and none is of Mo, W, Ru, Rh or Ir, nor of an exchange between centres, a silylation, an addition to an oxo or a transfer of O.", "In 47 random cases with a rate, most of them small, a separate search from other random starts gave one over ten times higher in 1 (2%), by 300,000 times, and over ten times lower in 2.", "DFT refines only the potential's lowest saddle for a stage, unless that fails. "], "molecules": {"In(CH3)3": {"spin": "singlet", "reacting_bonds": ["In–C 2.15 Å, order 1.03"], "charges_e": ["In +0.60"], "dipole_D": 0.01, "symmetry_number": 6}, "Si2H6": {"spin": "singlet", "reacting_bonds": ["Si–Si 2.33 Å, order 0.95"], "charges_e": ["Si +0.20"], "dipole_D": 0.0, "symmetry_number": 6}, "In(SiH3)(CH3)2": {"spin": "singlet", "reacting_bonds": ["In–Si 2.55 Å, order 0.92"], "charges_e": ["In +0.51"], "dipole_D": 1.06, "symmetry_number": 2}, "SiH3CH3": {"spin": "singlet", "reacting_bonds": ["Si–C 1.87 Å, order 1.10"], "charges_e": ["Si +0.31"], "dipole_D": 0.83, "symmetry_number": 3}}, "reaction_enthalpy_at_298_K_kJ_mol": {"ωB97M-V": -48.2, "PW6B95-D3(BJ)": -46.3, "PBE0-D3(BJ)": -44.9, "r²SCAN-D4": -45.8, "CCSD(T)": -42.0, "range": "6.2 kJ/mol, 14% of their mean size", "signs": "agree"}, "of_which_zero_point_kJ_mol": 3.5, "reaction_entropy_at_298_K_J_mol_K": 0.6, "ωB97M-V_reaction_free_energy_at_1_bar_kJ_mol": {"100 °C": -48.3, "200 °C": -48.1, "300 °C": -47.8, "400 °C": -47.4}, "paths": [{"whole_spin": "singlet", "tries": 128, "path": "The lowest found, which DFT didn't confirm whole, so it has no rate. A lower one may exist.", "stages": [{"no_saddle_in_DFT": "The potential has one between the reactants' complex and the products' complex. DFT converged one from it, but its descents didn't reach those minima.", "electronic_energy_of_the_potentials_saddle_over_the_free_reactants_kJ_mol": {"ωB97M-V": 136.0, "PW6B95-D3(BJ)": 125.8, "PBE0-D3(BJ)": 124.1, "r²SCAN-D4": 120.3, "range": "15.7 kJ/mol, 12% of their mean size", "signs": "agree"}}]}], "run_times": ["search over shapes, conformers and spins, with the learned potential OrbMol-v2, 4 runs (8 to 13 atoms): 14 to 21 s each on 4 vCPUs (AMD EPYC, Intel Xeon).", "ωB97X-D3(BJ) relaxations and vibrations, and single points in four functionals, in PySCF, 3 runs (8 to 13 atoms): 60 to 356 s each on 4 vCPUs (AMD EPYC).", "ωB97X-D3(BJ) relaxations and vibrations, and single points in four functionals, in PySCF (13 atoms): 247 s on 8 vCPUs (AMD EPYC).", "search for a reaction's path, with the learned potential OrbMol-v2, 2 runs (21 atoms): 339 to 712 s each on 16 vCPUs (AMD EPYC, Intel Xeon).", "ωB97X-D3(BJ) saddle search and vibrations, and single points in four functionals, in PySCF (21 atoms): 10,696 s on 8 vCPUs (Intel Xeon).", "CCSD(T) in a triple-zeta basis, and MP2 in that and a quadruple-zeta one, in PySCF, 2 runs (13 atoms): 517 to 716 s each on 8 vCPUs (AMD EPYC).", "CCSD(T) in a triple-zeta basis, and MP2 in that and a quadruple-zeta one, in PySCF, 2 runs (8 atoms): 39 to 59 s each on 4 vCPUs (AMD EPYC)."]}